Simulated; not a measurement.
{"series": "Selective deposition: each precursor on a layer of SiMe₂(nOct)(NMe₂) [(dimethylamino)dimethyl(octyl)silane] on bare W(110)", "what_changes": "the precursor", "about": "These values are gathered from the members' own records, and the series may have further members that aren't given here. A pair of members is compared in the methods that have both. The methods disagree on it if two put it in opposite orders, each by more than any stated margin, and it's otherwise too close to tell if one is within that margin. Signs are counted likewise. A percentage is null where the mean size is within the margin. Agreement between methods doesn't show that they're right.", "quantities": [{"quantity": "the whole precursor's adsorption energy on the full layer, in eV", "methods_and_checks": ["Plane-wave PAW DFT on slabs in the DFT code. Learned potentials proposed the structures, r²SCAN+rVV10 converged them, and any other method is a single point on those. Energies have no zero-point terms. Each member has the fastest of its searched reactions, by transition-state theory at 250 °C and 10 Pa, so the sort can change along the series. A product can fall back until its by-product leaves, or until a further step uses it up, which is assumed to take a second. An H atom that splits off an arriving molecule on a metal is assumed not to return. The layer is one packing in a small periodic cell, on an ideal slab, and a missing molecule repeats in every cell. A real layer has a range of gaps, and boundaries and dirt, and can spread aside to make room. A co-reactant can also change it, as by hydrolysing a silane's remaining ligands. So these numbers don't say whether a real film grows. No barrier in a layer has been checked against a measurement. Forty cases on layers were searched again, from another seed and with twice the effort. In r²SCAN+rVV10, 76 bound states moved by 0.06 eV on average (5% of the binding), and three were lower by 0.2 to 0.9 eV. 126 reactions' tops moved by 0.15 eV (13% of their mean distance from the gas's level): 12 were lower by 0.2 to 1.3 eV, and 14 higher by 0.2 to 1.0. So the fastest rate at 250 °C moved over a hundredfold on 17 of 75 faces. Both searches share their potentials and their rules for sites, and can miss the same path. These are calculated steps on ideal slabs, and no forecast of whether or where a film grows, even where the methods agree. A rule that we built on such steps called 22 of 50 published cases of selective deposition rightly (44%), where always saying “no selectivity” gets 25."], "members": [{"member": "Hf(NMe₂)₄ [tetrakis(dimethylamido)hafnium]", "r²SCAN+rVV10": -0.75, "rev-vdW-DF2": -0.69, "optB88-vdW": -1.08}, {"member": "HfCl₄ [hafnium tetrachloride]", "note": "It binds more strongly beyond a barrier to its entry.", "r²SCAN+rVV10": -0.54, "rev-vdW-DF2": -0.48, "optB88-vdW": -0.76}, {"member": "HfCp(NMe₂)₃ [(cyclopentadienyl)tris(dimethylamido)hafnium]", "r²SCAN+rVV10": -0.96, "rev-vdW-DF2": -0.83, "optB88-vdW": -1.21}, {"member": "Mo(CO)₆ [hexacarbonylmolybdenum]", "note": "It binds more strongly beyond a barrier to its entry.", "r²SCAN+rVV10": -0.67, "rev-vdW-DF2": -0.56, "optB88-vdW": -0.84}, {"member": "MoCl₅ [molybdenum pentachloride]", "r²SCAN+rVV10": -5.96, "rev-vdW-DF2": -5.38, "optB88-vdW": -5.34}], "agreement": {"margin": 0.1, "all methods": {"on_each_member's_sign": {"agree": 5, "disagree": 0}, "on_each_pair's_order": {"agree": 8, "disagree": 0, "too_close_to_tell": 2}}, "rev-vdW-DF2 against r²SCAN+rVV10": {"on_each_member's_sign": {"agree": 5, "disagree": 0}, "on_each_pair's_order": {"agree": 8, "disagree": 0, "too_close_to_tell": 2}, "mean_difference": 0.188, "mean_absolute_difference_as_percent_of_the_mean_size": 10.6, "mean_absolute_difference_in_changes_between_members_as_percent_of_their_mean_size": 10.0}, "optB88-vdW against r²SCAN+rVV10": {"on_each_member's_sign": {"agree": 5, "disagree": 0}, "on_each_pair's_order": {"agree": 8, "disagree": 0, "too_close_to_tell": 2}, "mean_difference": -0.07, "mean_absolute_difference_as_percent_of_the_mean_size": 17.9, "mean_absolute_difference_in_changes_between_members_as_percent_of_their_mean_size": 17.8}}}, {"quantity": "the energy of the fastest reaction's top on the full layer, from the reactants, in eV", "methods_and_checks": ["Plane-wave PAW DFT on slabs in the DFT code. Learned potentials proposed the structures, r²SCAN+rVV10 converged them, and any other method is a single point on those. Energies have no zero-point terms. Each member has the fastest of its searched reactions, by transition-state theory at 250 °C and 10 Pa, so the sort can change along the series. A product can fall back until its by-product leaves, or until a further step uses it up, which is assumed to take a second. An H atom that splits off an arriving molecule on a metal is assumed not to return. The layer is one packing in a small periodic cell, on an ideal slab, and a missing molecule repeats in every cell. A real layer has a range of gaps, and boundaries and dirt, and can spread aside to make room. A co-reactant can also change it, as by hydrolysing a silane's remaining ligands. So these numbers don't say whether a real film grows. No barrier in a layer has been checked against a measurement. Forty cases on layers were searched again, from another seed and with twice the effort. In r²SCAN+rVV10, 76 bound states moved by 0.06 eV on average (5% of the binding), and three were lower by 0.2 to 0.9 eV. 126 reactions' tops moved by 0.15 eV (13% of their mean distance from the gas's level): 12 were lower by 0.2 to 1.3 eV, and 14 higher by 0.2 to 1.0. So the fastest rate at 250 °C moved over a hundredfold on 17 of 75 faces. Both searches share their potentials and their rules for sites, and can miss the same path. These are calculated steps on ideal slabs, and no forecast of whether or where a film grows, even where the methods agree. A rule that we built on such steps called 22 of 50 published cases of selective deposition rightly (44%), where always saying “no selectivity” gets 25."], "members": [{"member": "Hf(NMe₂)₄ [tetrakis(dimethylamido)hafnium]", "note": "Hf(NMe₂)₄ → C₈H₂₃HfN₄* + H*, by C–H scission.", "r²SCAN+rVV10": 0.25, "rev-vdW-DF2": 0.4, "optB88-vdW": 0.07}, {"member": "HfCl₄ [hafnium tetrachloride]", "note": "HfCl₄ → HfCl₃* + Cl*. Its top is a constrained structure, and no saddle.", "r²SCAN+rVV10": 0.01, "rev-vdW-DF2": 0.09, "optB88-vdW": -0.16}, {"member": "HfCp(NMe₂)₃ [(cyclopentadienyl)tris(dimethylamido)hafnium]", "note": "HfCp(NMe₂)₃ → C₁₁H₂₂HfN₃* + H*, by C–H scission.", "r²SCAN+rVV10": 0.35, "rev-vdW-DF2": 0.44, "optB88-vdW": 0.02}, {"member": "Mo(CO)₆ [hexacarbonylmolybdenum]", "note": "Mo(CO)₆ → Mo(CO)₆*, between the inhibitors. Its top is a constrained structure, and no saddle. Somewhere on its path inhibitors have moved across the face, with no barrier calculated for that.", "r²SCAN+rVV10": -0.15, "rev-vdW-DF2": 0.08, "optB88-vdW": -0.15}, {"member": "MoCl₅ [molybdenum pentachloride]", "note": "No further reaction was searched, since in the learned potential the precursor reacts freely with the face itself. The products of scission of its Mo–Cl bond didn't keep their bonds as DFT relaxed them."}], "agreement": {"margin": 0.1, "all methods": {"on_each_member's_sign": {"agree": 0, "disagree": 0, "too_close_to_tell": 4}, "on_each_pair's_order": {"agree": 4, "disagree": 0, "too_close_to_tell": 2}}, "rev-vdW-DF2 against r²SCAN+rVV10": {"on_each_member's_sign": {"agree": 2, "disagree": 0, "too_close_to_tell": 2}, "on_each_pair's_order": {"agree": 4, "disagree": 0, "too_close_to_tell": 2}, "mean_difference": 0.138, "mean_absolute_difference_as_percent_of_the_mean_size": 72.4, "mean_absolute_difference_in_changes_between_members_as_percent_of_their_mean_size": 29.3}, "optB88-vdW against r²SCAN+rVV10": {"on_each_member's_sign": {"agree": 1, "disagree": 0, "too_close_to_tell": 3}, "on_each_pair's_order": {"agree": 4, "disagree": 0, "too_close_to_tell": 2}, "mean_difference": -0.17, "mean_absolute_difference_as_percent_of_the_mean_size": 89.5, "mean_absolute_difference_in_changes_between_members_as_percent_of_their_mean_size": 57.5}}}, {"quantity": "the whole precursor's adsorption energy on the layer with one molecule missing, in eV", "methods_and_checks": ["Plane-wave PAW DFT on slabs in the DFT code. Learned potentials proposed the structures, r²SCAN+rVV10 converged them, and any other method is a single point on those. Energies have no zero-point terms. Each member has the fastest of its searched reactions, by transition-state theory at 250 °C and 10 Pa, so the sort can change along the series. A product can fall back until its by-product leaves, or until a further step uses it up, which is assumed to take a second. An H atom that splits off an arriving molecule on a metal is assumed not to return. The layer is one packing in a small periodic cell, on an ideal slab, and a missing molecule repeats in every cell. A real layer has a range of gaps, and boundaries and dirt, and can spread aside to make room. A co-reactant can also change it, as by hydrolysing a silane's remaining ligands. So these numbers don't say whether a real film grows. No barrier in a layer has been checked against a measurement. Forty cases on layers were searched again, from another seed and with twice the effort. In r²SCAN+rVV10, 76 bound states moved by 0.06 eV on average (5% of the binding), and three were lower by 0.2 to 0.9 eV. 126 reactions' tops moved by 0.15 eV (13% of their mean distance from the gas's level): 12 were lower by 0.2 to 1.3 eV, and 14 higher by 0.2 to 1.0. So the fastest rate at 250 °C moved over a hundredfold on 17 of 75 faces. Both searches share their potentials and their rules for sites, and can miss the same path. These are calculated steps on ideal slabs, and no forecast of whether or where a film grows, even where the methods agree. A rule that we built on such steps called 22 of 50 published cases of selective deposition rightly (44%), where always saying “no selectivity” gets 25."], "members": [{"member": "Hf(NMe₂)₄ [tetrakis(dimethylamido)hafnium]", "r²SCAN+rVV10": -1.14, "rev-vdW-DF2": -1.0, "optB88-vdW": -1.33}, {"member": "HfCl₄ [hafnium tetrachloride]", "r²SCAN+rVV10": -2.61, "rev-vdW-DF2": -2.23, "optB88-vdW": -2.26}, {"member": "HfCp(NMe₂)₃ [(cyclopentadienyl)tris(dimethylamido)hafnium]", "r²SCAN+rVV10": -2.13, "rev-vdW-DF2": -1.8, "optB88-vdW": -1.89}, {"member": "Mo(CO)₆ [hexacarbonylmolybdenum]", "r²SCAN+rVV10": -0.64, "rev-vdW-DF2": -0.48, "optB88-vdW": -0.72}, {"member": "MoCl₅ [molybdenum pentachloride]", "r²SCAN+rVV10": -6.85, "rev-vdW-DF2": -6.33, "optB88-vdW": -6.39}], "agreement": {"margin": 0.1, "all methods": {"on_each_member's_sign": {"agree": 5, "disagree": 0}, "on_each_pair's_order": {"agree": 10, "disagree": 0}}, "rev-vdW-DF2 against r²SCAN+rVV10": {"on_each_member's_sign": {"agree": 5, "disagree": 0}, "on_each_pair's_order": {"agree": 10, "disagree": 0}, "mean_difference": 0.306, "mean_absolute_difference_as_percent_of_the_mean_size": 11.4, "mean_absolute_difference_in_changes_between_members_as_percent_of_their_mean_size": 7.1}, "optB88-vdW against r²SCAN+rVV10": {"on_each_member's_sign": {"agree": 5, "disagree": 0}, "on_each_pair's_order": {"agree": 10, "disagree": 0}, "mean_difference": 0.156, "mean_absolute_difference_as_percent_of_the_mean_size": 9.9, "mean_absolute_difference_in_changes_between_members_as_percent_of_their_mean_size": 12.5}}}, {"quantity": "the energy of the fastest reaction's top on the layer with one molecule missing, from the reactants, in eV", "methods_and_checks": ["Plane-wave PAW DFT on slabs in the DFT code. Learned potentials proposed the structures, r²SCAN+rVV10 converged them, and any other method is a single point on those. Energies have no zero-point terms. Each member has the fastest of its searched reactions, by transition-state theory at 250 °C and 10 Pa, so the sort can change along the series. A product can fall back until its by-product leaves, or until a further step uses it up, which is assumed to take a second. An H atom that splits off an arriving molecule on a metal is assumed not to return. The layer is one packing in a small periodic cell, on an ideal slab, and a missing molecule repeats in every cell. A real layer has a range of gaps, and boundaries and dirt, and can spread aside to make room. A co-reactant can also change it, as by hydrolysing a silane's remaining ligands. So these numbers don't say whether a real film grows. No barrier in a layer has been checked against a measurement. Forty cases on layers were searched again, from another seed and with twice the effort. In r²SCAN+rVV10, 76 bound states moved by 0.06 eV on average (5% of the binding), and three were lower by 0.2 to 0.9 eV. 126 reactions' tops moved by 0.15 eV (13% of their mean distance from the gas's level): 12 were lower by 0.2 to 1.3 eV, and 14 higher by 0.2 to 1.0. So the fastest rate at 250 °C moved over a hundredfold on 17 of 75 faces. Both searches share their potentials and their rules for sites, and can miss the same path. These are calculated steps on ideal slabs, and no forecast of whether or where a film grows, even where the methods agree. A rule that we built on such steps called 22 of 50 published cases of selective deposition rightly (44%), where always saying “no selectivity” gets 25."], "members": [{"member": "Hf(NMe₂)₄ [tetrakis(dimethylamido)hafnium]", "note": "Hf(NMe₂)₄ → C₈H₂₃HfN₄* + H*, by C–H scission.", "r²SCAN+rVV10": -0.58, "rev-vdW-DF2": -0.44, "optB88-vdW": -0.7}, {"member": "HfCl₄ [hafnium tetrachloride]", "note": "HfCl₄ → its products* (Hf–Cl parted). It's taken to have no barrier, which DFT didn't test."}, {"member": "HfCp(NMe₂)₃ [(cyclopentadienyl)tris(dimethylamido)hafnium]", "note": "HfCp(NMe₂)₃ → C₁₁H₂₂HfN₃* + H*, by C–H scission. Somewhere on its path inhibitors have moved across the face, with no barrier calculated for that.", "r²SCAN+rVV10": -1.31, "rev-vdW-DF2": -1.05, "optB88-vdW": -1.14}, {"member": "Mo(CO)₆ [hexacarbonylmolybdenum]", "note": "Mo(CO)₆ → Mo(CO)₅* + CO*. It's taken to have no barrier, which DFT didn't test."}, {"member": "MoCl₅ [molybdenum pentachloride]", "note": "MoCl₅ → MoCl₄* + Cl*, where the product has changes beyond this equation (2 more Cl parted from the Mo). Its top is a constrained structure, and no saddle. Somewhere on its path inhibitors have moved across the face, with no barrier calculated for that. Somewhere on its path other bonds changed too, or an inhibitor was pushed up.", "r²SCAN+rVV10": -6.39, "rev-vdW-DF2": -5.85, "optB88-vdW": -5.81}], "agreement": {"margin": 0.1, "all methods": {"on_each_member's_sign": {"agree": 3, "disagree": 0}, "on_each_pair's_order": {"agree": 3, "disagree": 0}}, "rev-vdW-DF2 against r²SCAN+rVV10": {"on_each_member's_sign": {"agree": 3, "disagree": 0}, "on_each_pair's_order": {"agree": 3, "disagree": 0}, "mean_difference": 0.313, "mean_absolute_difference_as_percent_of_the_mean_size": 11.4, "mean_absolute_difference_in_changes_between_members_as_percent_of_their_mean_size": 6.9}, "optB88-vdW against r²SCAN+rVV10": {"on_each_member's_sign": {"agree": 3, "disagree": 0}, "on_each_pair's_order": {"agree": 3, "disagree": 0}, "mean_difference": 0.21, "mean_absolute_difference_as_percent_of_the_mean_size": 10.5, "mean_absolute_difference_in_changes_between_members_as_percent_of_their_mean_size": 12.0}}}]}